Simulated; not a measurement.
{"formula": "Cu2CdSnS4", "space_group": "Pmn2_1", "property": "elastic stiffness", "method": {"name": "r²SCAN, from the stresses under strains of about 1% with the atoms relaxed, at 0 K", "program": "dft", "known_error": "In our tests of r²SCAN on semiconductors and insulators without moments, the bulk modulus was typically 6% from the measured one (167 crystals), and the shear modulus 4%, mostly too high (57). The strained cells have tetrahedra with Blöchl's correction."}, "notes": ["The constants are the independent ones, in Voigt's notation, with x along a and y in the plane of a and b.", "The first three moduli are a polycrystal's, as Hill's means of Reuss's and Voigt's bounds, and they give the sound speeds and the Debye temperature. The hydrostatic bulk modulus is a single crystal's, in the limit of zero pressure. The minimum conductivity is Cahill's estimate of what vibrations alone would carry in the same solid fully disordered, at high temperature, and isn't the crystal's.", "An elastically stable crystal can still have unstable vibrations.", "The values leave out spin–orbit coupling.", "The remaining notes are on the crystal's structure and ground state.", "r²SCAN puts Cu's and Ag's filled d levels too high, so such a compound's gap is typically 0.6 to 1.1 eV too narrow, and can close."], "values": {"bulk_modulus_GPa": 70.9, "shear_modulus_GPa": 25.4, "young_modulus_GPa": 68.2, "poisson_ratio": 0.34, "elastically_stable": true, "elastic_constants_GPa": {"C11": 110, "C12": 56.0, "C13": 45.1, "C22": 104, "C23": 46.5, "C33": 131, "C44": 22.1, "C55": 20.6, "C66": 22.6}, "density_g_per_cm3": 4.76, "hydrostatic_bulk_modulus_GPa": 70.8, "bulk_modulus_bounds_GPa": [70.8, 71.1], "shear_modulus_bounds_GPa": [24.7, 26.2], "universal_anisotropy_index": 0.3, "bulk_over_shear_modulus": 2.79, "young_moduli_along_x_y_z_GPa": [75.8, 70.6, 105], "linear_compressibilities_along_x_y_z_per_TPa": [4.76, 5.19, 4.16], "longitudinal_sound_speed_km_per_s": 4.69, "transverse_sound_speed_km_per_s": 2.31, "mean_sound_speed_km_per_s": 2.6, "debye_temperature_K": 279, "minimum_lattice_thermal_conductivity_W_per_m_K": 0.68}, "measured": ["Measured on Cu2CdSnS4 (stannite, I-42m): density 4.778 g/cm³ (300 K, X-ray).", "Measured on Cu2CdSnS4 (tetragonal, I-42m): density 4.75 g/cm³ (experimental).", "Measured on Cu2CdSnS4 (tetragonal, I-42m): density 4.75 g/cm³."], "structure": {"cell": {"a": 7.853, "b": 6.719, "c": 6.43}, "sites": [["Cu", "4b", 0.2504, 0.1677, 0], ["Cd", "2a", 0, 0.3335, 0.5015], ["Sn", "2a", 0, 0.6737, 0.9994], ["S", "2a", 0, 0.3235, 0.8981], ["S", "2a", 0, 0.6951, 0.3787], ["S", "4b", 0.257, 0.1477, 0.3573]], "relaxed_in": "r²SCAN", "starting_structure": "a guess, made by putting other elements into a known structure and scaling its cell"}, "ground_state": {"method": "r²SCAN", "program": "dft", "energy_above_hull_meV_per_atom": 9, "magnetic_order": "none"}, "run_times": {"this_property": ["r²SCAN relaxation in a fixed cell for the elastic constants, 6 runs (16 atoms, 990 k-points): from 90 s to 2.1 min (both of those: 5 steps) on 16 vCPUs (AMD EPYC), summing to 10 min."]}}